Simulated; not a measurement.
{"series": "Local modes of Al_Hf–H_i in Hf₀.₅Zr₀.₅O₂ in hafnia's polar orthorhombic form, with Hf and Zr in alternate (001) planes, by charge", "what_changes": "the charge", "about": "These values are gathered from the members' own records, and the series may have further members that aren't given here. A pair of members is compared in the methods that have both. The methods disagree on it if two put it in opposite orders, each by more than any stated margin, and it's otherwise too close to tell if one is within that margin. Signs are counted likewise. A percentage is null where the mean size is within the margin. Agreement between methods doesn't show that they're right.", "quantities": [{"quantity": "the harmonic wavenumber of the highest local vibrational mode of the defect's light atoms and their neighbours, in cm⁻¹", "methods_and_checks": ["Plane-wave PAW DFT in VASP, by finite displacements, in cells of 64 to 224 sites. Each method relaxes the defect itself, on one fixed lattice. A mode counts as local only outside the host's phonon bands, so a defect with none may still vibrate faster than one whose mode lies in a gap between them. Another method's value is for the mode that is highest in r²SCAN, though it may not be that method's own highest. It's r²SCAN's value times their ratio, which may be from a smaller cell or fewer k-points. A small v is a vacancy. For modes of H, r²SCAN passed a check against 43 measured lines, mostly stretches, in Si, Ge, III–V and II–VI compounds and oxides. Taking the anharmonic fundamental where one is given, it was 3.3% off on average and 12% at worst, and its changes between defects in one host were 15% off, with the right sign in all 61 that were over 3%. Ten of those stretches have only a harmonic value, which was 5% too high on average. With the same anharmonic shifts, HSE06 was about 4% off (mostly too high), PBEsol 6% (mostly too low) and RPBE 3%."], "members": [{"member": "-2", "note": "In r²SCAN it lies 98% above the host's phonon bands. The light atom with the largest share is H (98%), which is nearest to Zr at 1.97 Å and O at 2.11 Å.", "r²SCAN": 1550.0, "HSE06": 1536.0, "PBEsol": 1490.0, "RPBE": 1541.0}, {"member": "0", "note": "In r²SCAN it lies 345% above the host's phonon bands. The light atom with the largest share is H (94%), which is nearest to O at 0.98 Å and Zr at 2.46 Å.", "r²SCAN": 3487.0, "HSE06": 3579.0, "PBEsol": 3247.0, "RPBE": 3344.0}], "agreement": {"margin": 10.0, "all methods": {"on_each_member's_sign": {"agree": 2, "disagree": 0}, "on_each_pair's_order": {"agree": 1, "disagree": 0}}, "HSE06 against r²SCAN": {"on_each_member's_sign": {"agree": 2, "disagree": 0}, "on_each_pair's_order": {"agree": 1, "disagree": 0}, "mean_difference": 39.0, "mean_absolute_difference_as_percent_of_the_mean_size": 2.1, "mean_absolute_difference_in_changes_between_members_as_percent_of_their_mean_size": 5.5}, "PBEsol against r²SCAN": {"on_each_member's_sign": {"agree": 2, "disagree": 0}, "on_each_pair's_order": {"agree": 1, "disagree": 0}, "mean_difference": -150.0, "mean_absolute_difference_as_percent_of_the_mean_size": 6.0, "mean_absolute_difference_in_changes_between_members_as_percent_of_their_mean_size": 9.3}, "RPBE against r²SCAN": {"on_each_member's_sign": {"agree": 2, "disagree": 0}, "on_each_pair's_order": {"agree": 1, "disagree": 0}, "mean_difference": -76.0, "mean_absolute_difference_as_percent_of_the_mean_size": 3.0, "mean_absolute_difference_in_changes_between_members_as_percent_of_their_mean_size": 6.9}}}]}